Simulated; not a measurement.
{"film": "amorphous In–Ga–Zn oxide (In:Ga:Zn = 5:1:3)", "defect": "an added O₂ molecule", "series": "O₂ molecules in amorphous In–Ga–Zn oxide (In:Ga:Zn = 5:1:3), from site to site", "method": "Plane-wave PAW DFT in our DFT code, at the one k-point (¼, ¼, ¼) and at the film's own fixed lattice. r²SCAN found the structures, with the middle of a smooth cutoff at 330 eV in the searches and then at 540 eV. HSE06, DD-PBE0 and HISS are single points at those structures, at 510 eV. DD-PBE0 has 1/ε∞ = 0.255 of exact exchange, by the film's calculated ε∞, and HISS is a double range-separated hybrid. An even number of electrons was relaxed without spin, and then tested for a lower magnetic state in r²SCAN, but not in the hybrids. \"HSE06, relaxed\" is no single point, but has each structure converged again in HSE06. At each charge DFT relaxed starting structures about the site. Where a first round of those gave a form of the wanted sort, with an even number of electrons, a learned potential proposed more. The lowest form of that sort was taken, which needn't be the lowest in the cell. Where hops were searched, it then settled, step by step, into any lower minimum that it reaches with its charge kept, either over less than 0.2 eV or, if that minimum is no hop away, by a way no higher than its lowest hop. The film wasn't annealed about it. The two added O stay bonded: as a molecule at 0, a superoxide at −1 and a peroxide at −2. Unlike other even forms, the molecule was relaxed with spin, as a triplet, and has to keep at least 1.4 of its spin of 2 on its own atoms. Two separate added O may lie lower, and so may the charge −4, as two oxide ions. The first starts lay within about 3.5 Å of the chosen O, and were followed wherever they relaxed to. No dispersion correction was added, which would lower a molecule's energy in the film. Its turning and rattling are treated as harmonic vibrations, which is crude in a wide void. A hop moves the defect by over 1.5 Å, or changes which anions are bonded to each other. It keeps its charge all the way, and in r²SCAN has a barrier back of at least 0.15 eV. Ways on which the charge leaves for a band weren't aimed at, and don't count. A hop may only cross the void that it's in, and leaving that can take several times as much, so the lowest doesn't show how mobile it is. It starts beside its cell's widest void, so the barriers to leaving that are probably higher than those between narrower places. Only the triplet's moves to other voids were aimed at, and at most sites only to those in which the molecule has at least 1.6 of its spin. That shuts out narrow voids, and any where it shares its spin with the film's O. A way counts if it keeps 1.4 at every minimum, though it may have less at a saddle. Splitting, or bonding to the film's O as a singlet, may be easier. A hop's barrier is r²SCAN's highest saddle over the start, with no zero-point energy or correction for images. Where it has several, those within 0.1 eV of that one were tested too, and some lower ones, as where its prefactor is large. Its rate adds the waiting time over any of them that lengthens the wait by a quarter or more in some method. An untested one may still be the slowest. A rate is along that one way, and counts no time in any minimum but the start. A hop's end may fall further. A single hop may be undone, so these aren't the activation energies of diffusion. Climbing-image nudged elastic bands (NEBs) ran towards the likeliest neighbouring minima. A saddle was sought at each hump, and any that converged was relaxed down both sides, until saddles, or NEBs with no hump, joined the two ends, or a few rounds had run. The lowest hops found are given, with each sort of end in turn. Rates are from harmonic transition-state theory with quantum modes and no thermal expansion, times Skodje and Truhlar's tunnelling factor for a parabolic barrier. A prefactor is one saddle's rate divided by exp(−barrier/kT), so it includes the zero-point energy, which the barrier leaves out. Every method's rate has r²SCAN's prefactor, in which any other mode within 15 cm⁻¹ of zero counts as 15. The modes are the whole cell's, at the lower cutoff. Structures and charges are r²SCAN's. A way that was still unjoined after a few rounds of NEBs was dropped, unless those put it under every joined hop, in which case more were run. In, Ga and Zn count as bonded to O, F or N within 2.65, 2.35 and 2.5 Å, and to Cl within 0.35 more. Two anions are bonded within 2.1 Å, or 2.3 with Cl. A metal's count of O leaves out an added O₂. Its bond to O is broken or made if it passes that length by 0.15 Å on both sides.", "film's_making": "The film is modelled by 6 cubic, periodic and stoichiometric cells of 168 atoms, with no surface and no hydrogen of their own. A learned potential cooled each from a melt, at 10 K/ps from 1,900 to 700 K, at no pressure. 2 more of this film's cells were dropped for beginning to crystallise. r²SCAN relaxed the cells to zero pressure, though a cube keeps a shear stress of about 1 GPa, and aged them: it put a vacancy (neutral, and +2) or a proton at each O, or a hydride beside each metal atom, relaxed, undid that and relaxed again, and kept any form that was over 0.04 eV lower with no O–O or metal–metal bond. A wider search can still find lower ones. A sputtered or ALD film isn't made so, and its structure may differ.", "known_errors": "At 14 sites of seven such defects in two compositions, r²SCAN's search was repeated with about twice the starts and paths. Two, of F and Cl in an O's place, found lower starts and hadn't ended. Of the others' 14 lowest barriers, eight stayed within 0.05 eV, and six fell, by 3 to 23%, so a lower hop is often missed. Converged again in cells four times as large, in r²SCAN at the lower cutoff, 13 barriers moved by 0.06 eV (root mean square; 4% of their mean), and one of them by about 20%. Another, which moves 26 atoms, didn't converge there. At the same structures, 94 r²SCAN barriers, none of them O₂'s, differed in VASP by 0.05 eV (root mean square; 4% of their mean), and the oxide ion's by 9%. Against the RPA at the same structures, 131 barriers of F, Cl, N₂ and the oxide ion differed by 8% in r²SCAN, 4% in HSE06, 5% in DD-PBE0 and 14% in HISS (root mean squares, over their mean of 1.3 eV). These defects' prefactors weren't tested, and nor was the harmonic approximation.", "lab_check": "We know of no measured barrier or rate that is surely this defect's, so these values are unchecked.", "cell": {"atoms": "In40 Ga8 Zn24 O96", "side_Å": 12.97, "film's_density_g/cm³": 6.31}, "site": "cell 5, site 77, an O that was chosen beside its cell's widest void", "charges": [{"charge": "0", "start": {"it_is": "a triplet O₂ molecule", "bonds": ["O–O at 1.212 Å"], "its_anions": [{"atom": "O", "its_metals_(and_how_many_O_each_has)": "none", "Bader_charge_e": 0.0, "spin": 0.97}, {"atom": "O", "its_metals_(and_how_many_O_each_has)": "none", "Bader_charge_e": -0.14, "spin": 0.85}]}, "other_charges'_lowest_forms,_with_electrons_at_the_conduction_edge": {"−1": {"away_Å": 0.8, "over_this_start,_with_that_move_but_no_barrier_eV": {"r²SCAN": 0.06, "HSE06": -0.11, "DD-PBE0": -0.43, "HISS": -0.57, "HSE06, relaxed": -0.15}}, "−2": {"away_Å": 4.9, "over_this_start,_with_that_move_but_no_barrier_eV": {"r²SCAN": 0.49, "HSE06": 0.18, "DD-PBE0": -0.46, "HISS": -0.73, "HSE06, relaxed": 0.1}}}, "search": "12 relaxations at neighbouring places, 4 NEBs and 5 saddles, some of which may be the same", "hops": "None with a converged saddle, and its charge and spin kept all the way, was found within about 3.5 eV, which doesn't show that there is none.", "notes": ["In HSE06, DD-PBE0, HISS and relaxed HSE06, another charge's lowest form lies under this one, so it may sooner change its charge in a film that has free electrons. Doing so in place may take more."]}], "note_on_the_runs": "A run of rough relaxations has up to four, with the time of all and the steps of the longest.", "run_times": ["rough r²SCAN relaxations of a search, in our DFT code, 3 runs (170 atoms): 772 to 2,522 s each on 8 vCPUs (AMD EPYC, AMD EPYC 9755, Intel Xeon).", "rough r²SCAN bands, with their saddles and descents, in our DFT code, 4 runs (170 atoms): 5,667 to 9,501 s each on 8 vCPUs (AMD EPYC 9755, Intel Xeon)."]}